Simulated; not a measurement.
{"property": "nucleation of a metal on a surface: a small cluster, flat against heaped", "metal": "W", "atoms": 2, "substrate": "bare β-Mo₂N(001)", "series": ["W clusters on bare β-Mo₂N(001), by the number of atoms", "Clusters of 2 atoms on bare β-Mo₂N(001), by the metal", "Clusters of 2 W atoms, by the substrate"], "slab": "The slab was cut from the bulk crystal, with 4 atomic layers. The lowest 2 are held at the bulk's places. Its cell has 96 atoms. In r²SCAN+rVV10 this slab is slightly lower with weak magnetic moments, which may be an artefact of the functional.", "method": "Plane-wave PAW DFT, with a dipole correction, a 3×3 k-mesh and 0.15 eV of Gaussian smearing, from which the energies are extrapolated to none. PBEsol (cutoff 510 eV) chose the structures. r²SCAN+rVV10 (510 eV) and RPBE (510 eV) relaxed those again wherever they give a value, with no wider search. All are on r²SCAN+rVV10's lattice. In the DFT code each final energy had a search for lower electronic states with collinear spins, which doesn't try every magnetic order. There is no spin–orbit, zero-point or thermal term, and no vibrations were calculated. The free atom is in each method's lowest state, which needn't be the real atom's.", "search": "The learned potentials PET-MAD-S v1.6.0 and PET-OMat-S v1.0.0 (with D3) and a third one relaxed 350 random, grown and altered starts, and any that split or came within 4.3 Å of its periodic image was dropped. PBEsol at 450 eV on a 2×2 k-mesh shifted off Γ began to relax 11 of their low structures, and went on with 5, of which 2 had the full settings. A potential also chose some of the relaxations' steps, but every structure here ends on DFT's own forces (at most 0.06 eV/Å, or 0.08 in the other relaxed methods).", "definitions": "A cluster is heaped if an atom sits on top of others, or stands over 1.2 Å above one and clearly further from the slab, so an upright one counts. Any other is called flat, and can be tilted, puckered or even three-dimensional. Either may be a saddle. One under which a bond of the slab has parted counts apart, as reacted. Reactions, alloying and defects weren't searched for. But for their difference, the energies are of the lower of flat and heaped, and a positive binding is a gain.", "known_errors": "This method missed our own marks against measurements. In r²SCAN+rVV10, dimers' binding on metals had a median error of 47% (0.09 eV; always guessing the measured median gives 34%), too strong in 6 of 14, with the right sign in 10 of 11 changes over 0.1 eV. Lone atoms' binding, nearly all on metals, had a median error of 26% (0.53 eV; always guessing the measured median gives 15%), too strong in 21 of 26, with the right sign in 48 of 62 changes over 0.1 eV. Whether the flat cluster of six is the lower gave the observed wetting in 50 of 59 pairs, and wrongly said 'wets' in 9 and 'does not wet' in 0, while guessing that metals alone are wetted gets 50. No nitride, silica or passivated face was among these. A search of twice the effort from another seed, on 25 random pairs of this sort, ended over 0.1 eV lower for 8 of 129 structures and as much higher for 1 (by at most 1.2 eV, or 11% of that one's binding against free atoms). It found 6 forms that the first hadn't, and missed 3. With a denser mesh (and a metal one layer thicker) or a wider sheet, the binding per atom of 12 clusters of four against free atoms moved by at most 0.09 eV (2%). Heaped less flat moved by at most 0.11 eV (10% of its mean size), but for one case whose new search missed the lowest heap, by 2.0 eV.", "doubts": ["Some of these results are doubtful; see the notes after them."], "energies_eV": {"binding per atom, against lone adatoms": {"PBEsol": 0.23, "r²SCAN+rVV10": 0.34, "RPBE": 0.35}, "binding of the last atom, against a lone adatom": {"PBEsol": 0.47, "r²SCAN+rVV10": 0.69, "RPBE": 0.69}, "energy per atom over the bulk metal": {"PBEsol": 2.54, "r²SCAN+rVV10": 2.69, "RPBE": 2.6}, "binding per atom, against free atoms": {"PBEsol": 6.6, "r²SCAN+rVV10": 5.66, "RPBE": 5.06}}, "agreement_on_the_sign": {"binding per atom, against lone adatoms": "all 3 methods agree"}, "forms_not_found": {"heaped": "The potentials' search gave no heaped structure, so DFT tried none."}, "reacted_over_the_lowest_intact_in_PBEsol_eV": -1.43, "structures_in_PBEsol": {"surface_cell_ang": [[12.01, 0.0], [0.0, 12.01]], "flat": {"shape": "a line", "raised_atoms": 0, "distances_between_neighbours_ang": [2.47], "each_atom's_nearest_in_the_slab_ang": ["N 1.95", "Mo 2.51, Mo 2.55, Mo 2.63, Mo 2.70"], "heights_over_the_clean_slab's_highest_atom_but_H_ang": [1.5, 1.15], "largest_move_of_a_slab_atom_but_H_ang": 0.34, "bader_charge_e": 0.11, "atoms'_Hirshfeld_moments_muB": [0.2, 0.3], "moment_of_the_cell_muB": 0.7, "work_function_eV": 3.96, "binding_within_the_cluster_lifted_off_and_frozen_eV": 3.95, "binding_of_that_frozen_cluster_to_the_slab_eV": 9.25, "distance_to_its_periodic_image_ang": 9.7, "atoms_from_its_middle_ang": ["W -0.31 -1.18 0.18", "W 0.31 1.18 -0.18"], "nearest_slab_atoms_ang": ["N 0.44 -2.02 -1.42", "Mo -1.53 -0.19 -1.60", "Mo 1.84 -0.29 -1.52", "Mo 1.75 2.73 -1.61", "Mo -1.26 2.74 -1.59", "Mo -1.33 -3.31 -1.57", "Mo 0.24 1.23 -3.34", "N 3.34 1.25 -1.39", "N 0.21 4.31 -1.37"]}, "reacted": {"shape": "a line", "distances_between_neighbours_ang": [3.18], "each_atom's_nearest_in_the_slab_ang": ["N 1.90", "N 1.90"], "heights_over_the_clean_slab's_highest_atom_but_H_ang": [1.27, 1.27], "slab_bonds_parted": {"Mo–N": 6}, "largest_move_of_a_slab_atom_but_H_ang": 1.69, "bader_charge_e": 0.66, "atoms'_Hirshfeld_moments_muB": [0.4, 0.4], "moment_of_the_cell_muB": 1.0, "work_function_eV": 4.03, "distance_to_its_periodic_image_ang": 9.6, "atoms_from_its_middle_ang": ["W 0.93 -1.29 0.00", "W -0.93 1.29 0.00"], "nearest_slab_atoms_ang": ["N -2.81 1.51 -0.19", "N 2.81 -1.50 -0.19", "Mo 0.00 0.00 -1.81", "Mo -0.10 -3.08 -1.51", "Mo 0.10 3.08 -1.51", "Mo -3.04 -0.01 -1.49", "Mo 3.04 0.02 -1.50", "Mo 3.02 -2.92 -1.55", "Mo -3.02 2.92 -1.55"]}}, "lone_adatom": {"binding_against_the_free_atom_eV": {"PBEsol": 6.37, "r²SCAN+rVV10": 5.32, "RPBE": 4.71}, "in_PBEsol": {"each_atom's_nearest_in_the_slab_ang": ["Mo 2.49, Mo 2.49, Mo 2.52, Mo 2.52"], "heights_over_the_clean_slab's_highest_atom_but_H_ang": [1.06], "largest_move_of_a_slab_atom_but_H_ang": 0.12, "bader_charge_e": -0.15, "atoms'_Hirshfeld_moments_muB": [0.0], "moment_of_the_cell_muB": 0.0, "work_function_eV": 3.85}}, "free_atom's_unpaired_electrons": {"PBEsol": 6.0, "r²SCAN+rVV10": 6.0, "RPBE": 6.0}, "bulk_metal_cohesive_energy_eV": {"PBEsol": 9.14, "r²SCAN+rVV10": 8.35, "RPBE": 7.66}, "clean_slab_in_PBEsol": {"work_function_eV": 3.91}, "notes_on_the_results": {"doubts": ["With 1 and 2 W a reacted structure lies lower in PBEsol, so the intact ones that the energies use are only metastable.", "The clean slab is magnetic in r²SCAN+rVV10, which may be an artefact, and the energies there include whatever of that magnetism the metal quenches."]}, "run_times": ["relaxations with a learned potential, and not DFT, 5 runs (97 to 98 atoms): 1 to 12 s each on one shared H100.", "search for a cluster's structures on the learned potential PET-MAD-S v1.6.0, 2 runs (97 to 98 atoms): 189 to 420 s each on 8 vCPUs (Intel Xeon).", "search for a cluster's structures on the learned potential PET-OMat-S v1.0.0, 2 runs (97 to 98 atoms): 242 to 391 s each on 8 vCPUs (AMD EPYC, Intel Xeon).", "PBEsol points of a first look at a cluster, in the DFT code, 8 runs (97 to 98 atoms): 116 to 500 s each on 16 vCPUs (AMD EPYC, Intel Xeon).", "PBEsol points of a first look at a cluster (first steps chosen on PET-MAD-S v1.6.0, corrected to them), in the DFT code, 4 runs (97 to 98 atoms): 120 to 232 s each on 16 vCPUs (AMD EPYC).", "PBEsol points of a first look at a cluster (first steps chosen on PET-OMat-S v1.0.0, corrected to them), in the DFT code, 7 runs (97 to 98 atoms): 128 to 482 s each on 16 vCPUs (AMD EPYC, AMD EPYC 9755, Intel Xeon).", "PBEsol points that relax a cluster (first steps chosen on PET-MAD-S v1.6.0, corrected to them), in the DFT code, 2 runs (98 atoms): 157 to 194 s each on 8 vCPUs (AMD EPYC).", "PBEsol points that relax a cluster (first steps chosen on PET-OMat-S v1.0.0, corrected to them), in the DFT code (98 atoms): 200 s on 16 vCPUs (AMD EPYC).", "PBEsol points that relax a cluster, in the DFT code, 2 runs (97 to 98 atoms): 178 to 330 s each on 8 vCPUs (AMD EPYC 9755, Intel Xeon).", "PBEsol points that relax a cluster (first steps chosen on PET-MAD-S v1.6.0, corrected to them), in the DFT code (98 atoms): 339 s on 16 vCPUs (Intel Xeon).", "PBEsol points that relax a cluster, with the search for lower states (first steps chosen on PET-OMat-S v1.0.0, corrected to them), in the DFT code, 3 runs (97 to 98 atoms): 547 to 806 s each on 32 vCPUs (AMD EPYC 9755, Intel Xeon).", "PBEsol points that relax a cluster, with the search for lower states (first steps chosen on PET-MAD-S v1.6.0, corrected to them), in the DFT code (98 atoms): 837 s on 32 vCPUs (AMD EPYC 9755).", "r²SCAN+rVV10 points that relax a cluster, with the search for lower states (first steps chosen on PET-OMat-S v1.0.0, corrected to them), in the DFT code, 2 runs (97 to 98 atoms): 1,861 to 3,913 s each on 32 vCPUs (AMD EPYC 9755, Intel Xeon).", "RPBE points that relax a cluster, with the search for lower states (first steps chosen on PET-OMat-S v1.0.0, corrected to them), in the DFT code, 2 runs (97 to 98 atoms): 992 to 4,340 s each on 32 vCPUs (AMD EPYC 9755, Intel Xeon).", "PBEsol single points of a cluster lifted off its slab, with the search for lower states, in the DFT code (2 atoms): 99 s on 8 vCPUs (AMD EPYC 9755).", "r²SCAN+rVV10 relaxation of a clean slab (96 atoms): 4,029 s on 16 vCPUs (AMD EPYC).", "PBEsol relaxation of a clean slab, 2 runs (96 atoms): 168 to 531 s each on 16 vCPUs (AMD EPYC).", "test of whether clusters break a slab's bonds, on the learned potential PET-MAD-S v1.6.0 (100 atoms): 195 s on 4 vCPUs (AMD EPYC).", "test of whether clusters break a slab's bonds, on the learned potential PET-OMat-S v1.0.0 (100 atoms): 141 s on 4 vCPUs (AMD EPYC).", "drawing of a cluster's random starts, 14 runs (97 to 102 atoms): 2 to 3 s each on 4 vCPUs (AMD EPYC, Intel Xeon).", "PBEsol points that relax a cluster (first steps chosen on PET-OMat-S v1.0.0, corrected to them), in the DFT code (97 atoms): 355 s on 8 vCPUs (Intel Xeon).", "RPBE relaxation of a clean slab, 2 runs (96 atoms): 236 to 641 s each on 16 vCPUs (AMD EPYC).", "PBEsol single point of a clean slab, with the search for lower states, in the DFT code (96 atoms): 425 s on 16 vCPUs (AMD EPYC).", "PBEsol states of a free atom in the DFT code (1 atoms): 14 s on 8 vCPUs (AMD EPYC).", "PBEsol relaxation of a bulk metal in the DFT code (1 atoms): 8 s on 8 vCPUs (AMD EPYC).", "r²SCAN+rVV10 single point of a clean slab, with the search for lower states, in the DFT code (96 atoms): 1,066 s on 16 vCPUs (AMD EPYC).", "r²SCAN+rVV10 states of a free atom in the DFT code (1 atoms): 32 s on 8 vCPUs (AMD EPYC).", "r²SCAN+rVV10 relaxation of a bulk metal in the DFT code (1 atoms): 8 s on 8 vCPUs (AMD EPYC).", "RPBE single point of a clean slab, with the search for lower states, in the DFT code (96 atoms): 553 s on 16 vCPUs (AMD EPYC).", "RPBE states of a free atom in the DFT code (1 atoms): 16 s on 8 vCPUs (AMD EPYC).", "RPBE relaxation of a bulk metal in the DFT code (1 atoms): 8 s on 8 vCPUs (AMD EPYC)."]}